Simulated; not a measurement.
{"what": "One Ar atom of 50 eV hits bare Si(100), with buckled dimers (p(2×2)), after adding 13.5 F per nm², at 30° from the normal, as an ion from a plasma would", "aimed_at": "point 1 of an evenly scattered sequence, travelling at 198° from the x axis", "series": "Other records change one of the energy, the projectile, the angle, the aim and the surface.", "method": "Born–Oppenheimer dynamics on r²SCAN forces from plane-wave PAW DFT in VASP, at a cutoff of 400 eV, with the PAW files Si_GW, H_GW, F_GW_new and Ar_GW, the Γ point, Gaussian smearing of 0.08 eV and no dipole correction. Our script moved the atoms by velocity Verlet, with a varying time step. The slab was relaxed in r²SCAN, to forces of 0.04 eV/Å, and starts at rest, with no thermal or zero-point motion. The Ar arrives as a neutral atom with 50 eV far from the surface, and stands for an ion that has been neutralised on its way in. The atoms at the slab's back are on weak springs, with friction and a mass of at least 16 daltons, so that they take up the shock as a deep solid would. Atoms over 6.1 Å to the side of the first contact have a weaker friction, which takes up what would have spread sideways, unless the projectile has touched them or they're off their sites. Spin-polarised states are tried as atoms come loose. They're also tried every 70 steps while a bond is broken. From 670 fs on, up to 32 more trials come every four steps while a recoil of B, C, N, O, S, Se, Mo or W that has been torn from its bonds has no moment, or has come back with a high spin (when a lower one is tried), and up to 20 of them every ten steps while a bond is broken and there's no spin. A torn recoil counts as loose. If a trial's state is lower, and the atom or group that gains the moment is loose, that gets the difference back as motion, having been pulled back by too high a state. Otherwise the difference is lost. Whatever comes clear of the slab is taken out of the cell, and its energy is corrected for the rest of its way by calculating it and the slab apart. The run ends 60 fs after the last atom had 1 eV or was on its way out, or at a limit of time or steps. It goes on for up to 510 fs after the hardest collision while a halogen, or a projectile heavier than He, is driven in and most of the energy is potential, since it may then rebound. If a bond has changed, an atom other than H is over 2 Å from its place, or the slab has gained or lost an atom, it's then relaxed with its back held, which is a sudden quench.", "surface": "The slab was cut from the bulk crystal, with 7 atomic layers and an H-capped back. The lowest 2 layers and their H are held. The p(2×2) buckling stands in for the real face's closely related c(4×2). The modified layer is the lowest of 15,369 structures that a search on learned potentials tried, of which r²SCAN+rVV10 in our DFT code relaxed and ranked the best. It needn't be the form that a plasma leaves. For this impact it was repeated sideways, to 2 times the area. The cell is Si₁₁₂F₃₂H₃₂, over 236 Å², and 10.9 Å thick. Here only 64 atoms count as its back, and the rest are free. Before the impact, as judged by distance, 32 of the cell's 32 F atoms are already bonded to the host (as 4 SiF, 8 SiF₂ and 4 SiF₃).", "known_errors": "This is one trajectory, and no yield or mean. The first collision changes smoothly with the aim and the energy, but what leaves and what damage stays can change wholly with a shift of a few tenths of an Å, as a real surface's vibrations would bring. The surface is undamaged, where one under a plasma is soon disordered. The electrons stay in their ground state, so an ion's neutralisation energy and any heating of the electrons are left out. Along the part of its path that lies no more than 1 Å outside the slab, Lindhard and Scharff's formula puts the projectile's loss to them at 1.8 eV (4% of its energy), which is only a rough guide for so slow an atom. The usual cells' sizes and frictions were tested with the learned potential NEP89 and a ZBL repulsion, on 780 impacts of Ar at 25 to 75 eV on 13 surfaces, against cells of about 800 to 1,500 atoms, which for the amorphous ones were wider but no deeper. The projectile's fate was the same in 97%, and the energy that it kept differed by a mean 0.4% of the impact's. Where either cell lost an atom off its top, both lost as many in about 70%. The counts of broken bonds differed by 28% of their mean. This sort of impact hasn't been checked against measurements.", "doubts": ["Some of these results are doubtful; see the notes after them."], "depths": "Depths count down from the host's top, which is the highest atom of its own elements in the slab at rest, outside any loose molecule, and are negative above that. Bonds are judged by distance.", "first_atoms_near_the_line_of_flight_in_r²SCAN": [{"atom": "F", "depth_Å": -0.98, "off_the_line_by_Å": 1.53, "bonded_to": "1 Si", "its_shortest_bond_Å": 1.6, "Bader_charge_e": -0.84}, {"atom": "F", "depth_Å": -0.95, "off_the_line_by_Å": 1.74, "bonded_to": "1 Si", "its_shortest_bond_Å": 1.57, "Bader_charge_e": -0.82}, {"atom": "F", "depth_Å": 0.81, "off_the_line_by_Å": 1.63, "bonded_to": "1 Si", "its_shortest_bond_Å": 1.62, "Bader_charge_e": -0.86}, {"atom": "F", "depth_Å": 0.53, "off_the_line_by_Å": 1.19, "bonded_to": "1 Si", "its_shortest_bond_Å": 1.6, "Bader_charge_e": -0.85}], "the_trajectory_in_r²SCAN": {"fs": 702, "steps": 320, "the_projectile's_greatest_depth_Å": 2.03, "its_closest_approaches_Å": {"F": 1.63, "Si": 1.51}, "falls_to_a_lower_electronic_state": ["0.20 eV at 427 fs"], "what_came_clear": [{"what": "Ar", "through": "the top", "clear_after_fs": 483, "kinetic_energy_far_away_eV": 0.61, "degrees_from_the_normal": 25, "turned_by_degrees": 125, "cost_of_the_rest_of_its_way_when_taken_out_eV": 0.05}], "greatest_kinetic_energy_of_one_of_the_slab's_atoms_eV": {"Si": {"in_the_trajectory": 8.89, "from_a_head-on_collision_of_two_free_atoms": 48.48}, "F": {"in_the_trajectory": 11.69, "from_a_head-on_collision_of_two_free_atoms": 43.68}}, "where_the_energy_is_at_the_end_eV": {"the_motion_of_all_that_left": 0.61, "the_motion_of_all_that_stayed": 6.93, "potential_energy": 14.09, "taken_up_by_friction": 29.0, "lost_in_changes_of_electronic_state": 0.2, "lost_by_the_total's_error": -0.82}, "some_steps": {"columns": ["fs", "the projectile's depth, Å", "its kinetic energy, eV", "its nearest atom, Å", "the slab's kinetic energy, eV", "the potential energy, eV"], "rows": [[0.8, -4.18, 50.01, "F 3.24", 0.0, -0.01], [5.0, -3.62, 49.92, "F 2.68", 0.0, 0.08], [9.2, -3.05, 49.22, "F 2.19", 0.01, 0.78], [13.5, -2.5, 46.62, "F 1.83", 0.24, 3.14], [17.9, -1.97, 43.98, "F 1.77", 1.43, 4.59], [22.3, -1.47, 43.04, "F 2.02", 2.06, 4.86], [27.0, -0.99, 35.85, "F 1.69", 3.91, 10.21], [32.3, -0.49, 21.72, "Si 1.68", 12.56, 15.66], [36.2, -0.2, 11.3, "Si 1.51", 20.75, 17.98], [74.3, 1.29, 1.68, "Si 2.68", 27.46, 19.99], [226.9, 1.53, 0.63, "F 2.78", 14.55, 25.85], [319.3, 0.52, 0.91, "F 2.37", 14.1, 20.48], [453.1, -1.65, 0.66, "Si 3.61", 10.0, 18.73], [493.2, null, null, null, 9.34, 17.95], [698.8, null, null, null, 6.74, 14.37]]}}, "the_hardest_collision": {"about": "The step with the greatest force on the projectile, before anything had left. Its potential energy counts from the slab at rest and the projectile far away, and is a single point in each method on r²SCAN's structures. ", "fs": 36.2, "depth_Å": -0.2, "nearest_atom": "Si", "distance_Å": 1.51, "r²SCAN_force_eV_per_Å": 41.7, "the_projectile's_kinetic_energy_eV": 11.3, "potential_energy_eV": {"r²SCAN": 17.98, "r²SCAN+rVV10": 17.8, "PBEsol": 17.17, "RPBE": 18.72}, "the_methods'_spread": "1.55 eV, which is 3% of the impact's energy"}, "afterwards": {"about": "The slab was relaxed in r²SCAN to forces of 0.05 eV/Å, which can leave a few tenths of an eV of strain. The lasting energy is that of this slab, and of each atom or group that was taken out, relaxed and at rest, over the untouched slab's and the free projectile's. The other methods' are single points on r²SCAN's structures. One k-point couples the damage to its periodic images, so each method's value includes +0.36 eV, by which a shifted 2×2 mesh changes r²SCAN's on the same structures. Each atom's places are those of its periodic image that began nearest the first contact, which needn't be the one that was pushed.", "lasting_energy_eV (negative is downhill)": {"r²SCAN": 5.63, "r²SCAN+rVV10": 5.75, "PBEsol": 4.99, "RPBE": 5.03}, "methods_on_its_sign": "they agree", "starting_places_with_no_like_atom_within_1_Å": "4 Si and 8 F", "the_furthest_moves_of_over_1_Å": ["F from -2.40 0.46 -0.53 to -6.25 2.26 -2.57", "Si from -3.22 -0.88 -0.23 to -7.17 -0.29 1.59", "F from -6.66 -2.55 0.37 to -7.37 1.17 2.19", "F from -4.62 -0.41 0.35 to -8.16 -1.26 2.35", "F from 3.19 -4.66 -0.55 to 5.09 -5.13 0.60", "F from -5.85 4.27 -1.01 to -5.04 2.69 0.39", "F from -2.54 -1.67 0.95 to -4.51 -2.76 0.78", "F from -7.25 0.01 0.70 to -5.70 -0.71 1.97", "F from -4.49 2.67 0.50 to -2.68 1.76 0.15", "F from 5.34 -4.73 0.93 to 6.41 -2.97 0.79"]}, "starting_structure": {"about": "36 atoms at and beneath the first contact, relaxed in r²SCAN. All places are in Cartesian Å, with x and y from the aim, and z from the host's top. The line of flight crosses x = y = 0 at z = 2.95.", "cell": [[10.872, 10.872, 0.0], [-10.872, 10.872, 0.0], [0.0, 0.0, 24.9]], "r²SCAN_gap_on_these_k-points_eV": 1.62, "atoms": ["F 0.38 0.60 0.98", "F -2.54 -1.67 0.95", "F 3.35 3.50 0.78", "F 3.62 0.01 0.70", "F 1.20 4.84 0.59", "F 1.09 -2.90 0.53", "F -4.49 2.67 0.50", "F -1.41 4.64 0.39", "F 4.21 -2.55 0.37", "F -4.62 -0.41 0.35", "Si 1.97 3.58 0.00", "Si 1.03 1.49 -0.19", "Si -3.22 -0.88 -0.23", "F -2.96 -4.29 -0.22", "F -2.40 0.46 -0.53", "F 3.19 -4.66 -0.55", "Si 3.11 0.36 -0.78", "F -0.44 -1.37 -0.81", "Si -1.97 -5.40 -0.85", "Si 0.69 -2.52 -0.96", "Si -4.84 2.99 -1.02", "Si 4.85 1.30 -2.12", "Si -0.44 -4.18 -2.14", "Si 2.34 -1.38 -2.16", "Si -3.13 4.01 -2.23", "Si -3.62 -1.88 -2.29", "Si 0.19 1.79 -2.35", "Si 1.89 3.54 -2.37", "Si -4.59 -0.07 -3.47", "Si -1.69 2.68 -3.48", "Si -1.81 -2.81 -3.51", "Si 3.74 -2.72 -3.51", "Si 1.02 -0.02 -3.59", "Si 3.64 2.65 -3.61", "Si -0.45 -1.38 -4.83", "Si 2.35 1.28 -5.00"]}, "notes_on_the_results": {"doubts": ["The run reached its limit of time at 702 fs, so more might yet have happened."]}, "run_times": ["r²SCAN relaxation in VASP (176 atoms): 3,871 s on 32 vCPUs (AMD EPYC).", "single points of a free atom or molecule in VASP, in several spin states (r²SCAN) (1 atoms): 32 s on 16 vCPUs (AMD EPYC).", "a leg of a r²SCAN trajectory in VASP, 8 runs (177 atoms): 3,153 to 7,590 s each on 32 vCPUs (AMD EPYC, Intel Xeon).", "single points in VASP (r²SCAN, r²SCAN+rVV10, PBEsol, RPBE), 3 runs (176 to 177 atoms): 487 to 1,002 s each on 32 vCPUs (AMD EPYC).", "single points of a free atom or molecule in VASP, in several spin states (r²SCAN, r²SCAN+rVV10, PBEsol, RPBE) (1 atoms): 54 s on 16 vCPUs (AMD EPYC).", "r²SCAN relaxation in VASP, after an impact (176 atoms): 6,939 s on 32 vCPUs (Intel Xeon).", "single point in VASP (r²SCAN), 2 runs (176 atoms): 666 to 701 s each on 32 vCPUs (AMD EPYC).", "r²SCAN single point in VASP, with Bader's charges by critic2 (176 atoms): 1,008 s on 32 vCPUs (AMD EPYC)."]}